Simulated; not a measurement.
{"title": "Ordered monolayers of R–SH (R = 1H,1H,2H,2H-perfluorohexyl) on bare monoclinic ZrO₂(-111)", "method": "Plane-wave PAW DFT in VASP 6.6.1, at 0 K with no vibrations. rev-vdW-DF2 relaxed the structures, and r²SCAN+rVV10, optB88-vdW and BEEF-vdW are single points on those. The three vdW-DFs use VASP's recommended PAW datasets at 500 eV, and r²SCAN+rVV10 harder ones at 600 eV. The single points have real-space projectors, a dipole correction and on a metal a finer mesh of k-points than the relaxations. Smearing is Gaussian, of 0.15 eV on a metal and otherwise 0.03, and energies are extrapolated to none. At each density, rigid molecules with extended chains were packed from random starts, the learned potential PET-MAD-S with D3 relaxed and varied the best of those, and DFT relaxed the lowest few. The free molecule is the lowest of up to four conformers, with its chain extended. A second search on the potential began from the lowest arrangements of the heads and their protons that it had found with ethyl tails.", "known_errors": "This kind of calculation missed our marks against measured monolayers, each of which was compared at its measured density, or else at the one with the lowest energy per molecule. For 33 layers the change of work function was off by 0.5 to 0.6 eV (69 to 87%, by the functional), mostly too negative, which is about as poor as guessing one value. Only 8 of those were measured from a clean face, and there rev-vdW-DF2 was off by 0.4 eV (56%). The tilts of 22 were off by 23° (109%), mostly too large. The thicknesses of 13 were off by 18%, and the densities of 18 by 19%, both mostly too small. The energies are unchecked. A second, harder search of 55 random layers found a packing over 0.1 eV lower for 3 of them, by up to 0.3 eV (16%). It moved their changes of work function, which depend strongly on the packing, by about 0.14 eV (12%) on average, and by up to 1.6 eV. Finer k-points moved 16 layers' energies by at most 0.02 eV (0.3% on average). The layer is a perfect crystal with at most three molecules in its cell, on a flat face. So small a cell can space the heads unevenly, which overstates a layer's crowding. A real layer has disordered chains, domains and pinholes, and may rebuild the face, as thiolates do on Cu, Ag and Au by binding adatoms. The search started from the stated form of the head, with acidic protons free to move, so another form may be lower. No barrier to forming the layer, or to its falling apart, was calculated. The energies leave out the entropy that a gas loses on binding, and any solvent, so they don't by themselves say which density forms. ", "face": {"name": "bare monoclinic ZrO₂(-111)", "made": "The slab was cut from the bulk crystal, with 3 trilayers, of which the lowest is held. Its back is bare and relaxed. It keeps the lattice constants of r²SCAN+rVV10, and was relaxed again in each layer's own cell."}, "molecule": {"formula": "C₆H₅F₉S", "smiles": "SCCC(F)(F)C(F)(F)C(F)(F)C(F)(F)F", "R": "1H,1H,2H,2H-perfluorohexyl"}, "equation": "R–SH → RS* + H*", "notation": "* marks what is on the face, and a negative energy is downhill from the clean face and the gas. The H* is on one of the face's anions. A tilt is from the face's normal, and the thickness runs from the clean face's highest atom to each molecule's highest, both other than H, and is averaged over the cell's molecules. The change of work function is that of the vacuum level over the face, against that under the slab. It leaves out band bending.", "layers": [{"molecules_per_nm²": 3.38, "area_per_molecule_Å²": 29.6, "molecules_in_the_cell": 3, "k_points": "2×3", "energy_of_the_equation_per_molecule_eV": {"rev-vdW-DF2": -1.63, "r²SCAN+rVV10": -1.89, "optB88-vdW": -1.97, "BEEF-vdW": -1.32}, "energy_per_area_in_rev-vdW-DF2_eV_per_nm²": -5.5, "change_of_work_function_eV": {"rev-vdW-DF2": 0.14, "r²SCAN+rVV10": 0.19, "optB88-vdW": 0.16, "BEEF-vdW": 0.23}, "tilt_of_each_tail_degrees": [37, 43, 40], "thickness_Å": 8.1, "gauche_bonds_within_the_cell's_tails": 0, "each_molecule's_bonds_to_the_face_Å": ["S–Zr 2.68, S–Zr 2.93", "S–Zr 2.87", "S–Zr 2.81, S–Zr 2.83"], "packings_relaxed_with_the_potential": 476, "DFT's_other_packings_above_it_eV_per_molecule": [0.03, 0.2], "notes_on_the_results": {"doubts": ["Protons moved as it relaxed. In each cell the molecules have given 2 to the face, where by the equation they give 3. The values are of the relaxed structure."]}}, {"molecules_per_nm²": 2.25, "area_per_molecule_Å²": 44.3, "molecules_in_the_cell": 1, "k_points": "3×3", "energy_of_the_equation_per_molecule_eV": {"rev-vdW-DF2": -1.92, "r²SCAN+rVV10": -2.21, "optB88-vdW": -2.22, "BEEF-vdW": -1.47}, "energy_per_area_in_rev-vdW-DF2_eV_per_nm²": -4.3, "change_of_work_function_eV": {"rev-vdW-DF2": -0.4, "r²SCAN+rVV10": -0.35, "optB88-vdW": -0.4, "BEEF-vdW": -0.33}, "tilt_of_each_tail_degrees": [62], "thickness_Å": 6.4, "gauche_bonds_within_the_cell's_tails": 0, "each_molecule's_bonds_to_the_face_Å": ["S–Zr 2.62, S–Zr 2.89"], "packings_relaxed_with_the_potential": 201, "DFT's_other_packings_above_it_eV_per_molecule": [0.04, 0.14]}], "between_the_densities": {"molecules_per_nm²_with_the_lowest_energy_per_molecule": {"rev-vdW-DF2": 2.25, "r²SCAN+rVV10": 2.25, "optB88-vdW": 2.25, "BEEF-vdW": 2.25}, "one_density_is_within_0.05_eV_of_the_lowest_in_every_method": true, "energy_of_each_added_molecule_eV": {"from 2.25 to 3.38 per nm²": {"rev-vdW-DF2": -1.1, "r²SCAN+rVV10": -1.2, "optB88-vdW": -1.5, "BEEF-vdW": -1.0}}, "note": "An added molecule's energy is a small difference between two layers, which magnifies their errors several times."}, "structure_of_one_layer": {"molecules_per_nm²": 3.38, "cell_Å": [[6.989, 11.115, 0.0], [-5.65, 3.705, 0.0], [0.0, 0.0, 36.0]], "atoms_Å": ["O 2.35 6.94 1.00 held", "O -0.62 7.85 1.45 held", "O -1.21 4.24 1.54 held", "Zr -1.77 9.76 1.90 held", "O 2.58 4.36 1.93 held", "Zr -1.82 6.30 2.15 held", "Zr 0.66 3.83 2.43 held", "O -3.85 5.73 2.14 held", "Zr -5.06 4.06 2.43 held", "O 0.23 5.85 2.95 held", "O 0.11 9.67 3.15 held", "O 2.94 6.80 3.50 held", "O -1.88 6.67 4.15", "O 1.06 3.92 4.54", "O -5.41 4.01 4.75", "Zr -0.10 5.78 5.07", "O -1.40 4.17 5.21", "Zr 0.39 9.72 5.34", "Zr 2.96 7.29 5.51", "O -1.56 9.14 5.62", "Zr -2.84 7.56 5.80", "O -3.86 5.58 6.09", "O 1.66 5.71 6.36", "O -1.09 6.62 6.67", "O 0.45 10.23 7.39", "O 3.29 7.40 7.68", "O -3.23 7.45 7.91", "Zr -4.15 5.48 8.25", "O -5.41 3.87 8.46", "Zr 2.08 5.77 8.51", "Zr -1.09 6.99 8.69", "O 0.17 5.16 9.02", "Zr -0.64 11.04 8.99", "O -1.54 8.99 8.98", "O -2.35 5.44 9.28", "O 0.38 2.57 9.98", "O -3.97 3.23 1.00 held", "O 5.70 11.56 1.45 held", "O -0.54 11.65 1.54 held", "Zr -2.44 2.35 1.90 held", "O 3.25 11.77 1.93 held", "Zr 4.50 10.01 2.15 held", "Zr 1.33 11.24 2.43 held", "O 2.47 9.44 2.14 held", "Zr 1.26 7.76 2.43 held", "O 0.90 13.26 2.95 held", "O -0.56 2.26 3.15 held", "O -3.38 3.10 3.50 held", "O 4.43 10.37 4.14", "O 1.72 11.33 4.52", "O 0.91 7.72 4.76", "Zr 0.57 13.18 5.05", "O 4.92 7.87 5.21", "Zr -0.28 2.32 5.33", "Zr -3.36 3.57 5.51", "O -2.22 1.71 5.61", "Zr 3.46 11.26 5.78", "O 2.45 9.29 6.10", "O 2.32 13.10 6.33", "O 5.19 10.30 6.65", "O -0.23 2.81 7.38", "O -3.00 3.63 7.67", "O 3.10 11.17 7.89", "Zr 2.16 9.21 8.28", "O 0.93 7.59 8.63", "Zr 2.76 13.17 8.53", "Zr 5.24 10.70 8.60", "O 0.84 12.61 9.04", "Zr -1.29 3.57 8.99", "O -2.19 1.52 9.07", "O 3.98 9.22 9.36", "O 1.04 10.03 9.99", "S 3.36 6.67 10.99", "C 2.96 8.06 12.12", "C 2.20 7.53 13.34", "C 1.54 8.63 14.15", "F 0.67 9.36 13.36", "F 2.48 9.53 14.62", "C 0.75 8.07 15.37", "F -0.12 7.11 14.90", "F 1.65 7.47 16.21", "C -0.09 9.08 16.21", "F -1.05 9.64 15.39", "F 0.72 10.06 16.68", "C -0.86 8.48 17.43", "F -1.54 9.48 18.04", "F -1.75 7.54 17.03", "F -0.02 7.92 18.32", "H 3.91 8.52 12.43", "H 2.39 8.84 11.59", "H 2.88 6.97 14.01", "H 1.40 6.84 13.02", "S -0.98 7.16 11.55", "C -2.75 6.95 11.95", "C -3.04 7.17 13.43", "C -4.54 7.13 13.68", "F -5.09 5.96 13.20", "F -5.17 8.16 13.00", "C -4.91 7.25 15.19", "F -4.34 6.20 15.85", "F -4.35 8.42 15.65", "C -6.44 7.28 15.53", "F -7.03 6.15 15.04", "F -7.01 8.37 14.92", "C -6.79 7.37 17.05", "F -8.14 7.44 17.16", "F -6.36 6.29 17.72", "F -6.26 8.48 17.61", "H -3.29 7.69 11.33", "H -3.03 5.94 11.62", "H -2.67 8.16 13.76", "H -2.57 6.40 14.05", "S -3.34 3.33 10.90", "C -3.14 1.86 11.98", "C -4.42 1.39 12.68", "C -5.07 2.46 13.55", "F -5.95 3.24 12.81", "F -4.12 3.31 14.09", "C -5.87 1.86 14.74", "F -6.76 0.95 14.22", "F -4.99 1.20 15.55", "C -6.68 2.86 15.62", "F -7.66 3.43 14.86", "F -5.83 3.83 16.07", "C -7.37 2.26 16.89", "F -8.12 3.23 17.47", "F -8.18 1.23 16.56", "F -6.45 1.83 17.78", "H -2.74 1.03 11.38", "H -2.38 2.11 12.73", "H -4.17 0.53 13.32", "H -5.17 1.05 11.95", "H 0.71 9.37 10.63", "H 5.02 2.16 11.73", "H 0.28 1.92 10.70"]}, "run_times": ["rev-vdW-DF2 relaxation of a molecule in VASP, with the learned potential PET-MAD-S choosing the steps (21 atoms): 427 s on 32 vCPUs (AMD EPYC).", "single points of a molecule in VASP, in rev-vdW-DF2, optB88-vdW, BEEF-vdW (21 atoms): 1,040 s on 32 vCPUs (AMD EPYC).", "single points of a molecule in VASP, in r²SCAN+rVV10 (21 atoms): 209 s on 32 vCPUs (AMD EPYC).", "search over packings with the learned potential PET-MAD-S and D3, 6 runs (99 to 135 atoms): 752 to 1,738 s each on 32 vCPUs (AMD EPYC, Intel Xeon).", "rev-vdW-DF2 relaxation in VASP, with the learned potential PET-MAD-S choosing the steps, 8 runs (57 to 135 atoms): 437 to 3,265 s each on 32 vCPUs (AMD EPYC, Intel Xeon).", "single points in VASP, in rev-vdW-DF2, optB88-vdW, BEEF-vdW, 3 runs (57 to 135 atoms): 470 to 1,657 s each on 32 vCPUs (AMD EPYC).", "single points in VASP, in r²SCAN+rVV10, 4 runs (36 to 135 atoms): 521 to 2,277 s each on 32 vCPUs (AMD EPYC, Intel Xeon).", "single points in VASP, in rev-vdW-DF2, with spin, 2 runs (57 to 135 atoms): 360 to 1,306 s each on 32 vCPUs (AMD EPYC).", "search over packings with the learned potential PET-MAD-S and D3, 6 runs (45 to 57 atoms): 152 to 471 s each on 16 vCPUs (AMD EPYC, Intel Xeon).", "rev-vdW-DF2 relaxation in VASP, with the learned potential PET-MAD-S choosing the steps, 2 runs (36 atoms): 635 to 642 s each on 16 vCPUs (AMD EPYC).", "single points in VASP, in rev-vdW-DF2, optB88-vdW, BEEF-vdW (36 atoms): 695 s on 16 vCPUs (Intel Xeon)."]}